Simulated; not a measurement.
{"formula": "Ag3SiP7", "space_group": "P2_1/m", "property": "Seebeck coefficient against doping and temperature", "of": {"carriers": "holes"}, "method": {"name": "Boltzmann equation at a constant relaxation time, on r²SCAN's bands with spin–orbit coupling", "program": "The DFT code and BoltzTraP2 26.3.1", "known_error": "In our tests on 18 doped crystals with gaps under 1 eV in r²SCAN, it missed 76 measured coefficients by 24 μV/K in the median, and nine in ten by under 100. Our checks add no k-points between the lines that a note describes, so a value can occasionally be off by several times what they show, above all where many bands cross near an edge, as in a supercell."}, "notes": ["The undoped values hang on the gap, and the coefficient above all on the assumption that electrons and holes have the same relaxation time. At 300 K they hold only for a perfect crystal, since a real one's defects can outnumber so few carriers.", "Each mass is that of one parabolic band with as many holes and the same conductivity or Seebeck coefficient. Those are of the holes alone, and count the undoped crystal's own among them.", "The values without an axis are for grains of all orientations side by side. In so low a symmetry the axes are the conductivity's principal ones, which are found anew at each doping and temperature.", "While one sign of carrier conducts, the coefficient depends on how the relaxation time changes with energy, and not on its length. The second set of values has scattering in proportion to the density of states, which in doped crystals missed measurements by more, nearly always falling short, and sometimes had the wrong sign.", "The highest power factor is sought among the dopings of 10¹⁷ to 10²¹ per cm³ that give the coefficient the carriers' own sign, and leave the Fermi level within 0.5 eV of the gap.", "Doping only moves the Fermi level in the static crystal's bands, which is crude at 10²¹ per cm³. Phonon drag and polarons are left out, and whether the crystal can be so doped or so heated isn't calculated."], "caution": "Some of these results are doubtful; see the notes after them.", "structure": {"cell": {"a": 6.213, "b": 10.989, "c": 6.318, "beta": 106.93}, "sites": [["Ag", "2e", 0.0775, 0.25, 0.31], ["Ag", "4f", 0.3046, 0.6161, 0.6961], ["Si", "2e", 0.6932, 0.25, 0.9455], ["P", "2e", 0.3041, 0.25, 0.731], ["P", "4f", 0.1704, 0.0816, 0.8356], ["P", "4f", 0.1992, 0.6031, 0.2779], ["P", "4f", 0.2837, 0.0806, 0.1957]], "relaxed_in": "r²SCAN", "starting_structure": "a guess, made by putting other elements into another crystal's structure, and relaxing or resizing it with learned potentials"}, "values": {"net_doping_per_cm3": [1e+18, 1e+19, 1e+20, 1e+21], "seebeck_coefficient_microvolt_per_K": {"300 K": [506, 310, 132, 43], "600 K": [494, 399, 210, 75], "900 K": [0, 328, 262, 104]}, "seebeck_coefficient_with_scattering_by_density_of_states_microvolt_per_K": {"300 K": [459, 265, 100, 5], "600 K": [415, 349, 163, 23], "900 K": [-41, 260, 203, 43]}, "seebeck_coefficient_by_axis_microvolt_per_K": {"best conducting": {"300 K": [507, 311, 132, 43], "600 K": [528, 399, 210, 69], "900 K": [119, 364, 258, 91]}, "second": {"300 K": [508, 312, 132, 39], "600 K": [502, 392, 202, 78], "900 K": [-130, 330, 252, 116]}, "third": {"300 K": [499, 304, 134, 51], "600 K": [342, 416, 236, 93], "900 K": [-53, 205, 301, 127]}}, "conductivity_over_relaxation_time_1e18_per_ohm_m_s": {"300 K": [0.042, 0.42, 3.9, 31], "600 K": [0.043, 0.38, 3.6, 30], "900 K": [0.27, 0.42, 3.3, 27]}, "conductivity_over_relaxation_time_by_axis_1e18_per_ohm_m_s": {"best conducting": {"300 K": [0.07, 0.7, 6.5, 53], "600 K": [0.069, 0.63, 6.0, 49], "900 K": [0.36, 0.67, 5.5, 43]}, "second": {"300 K": [0.042, 0.42, 3.9, 26], "600 K": [0.042, 0.37, 3.5, 26], "900 K": [0.26, 0.39, 3.1, 25]}, "third": {"300 K": [0.015, 0.14, 1.3, 14], "600 K": [0.018, 0.13, 1.3, 14], "900 K": [0.18, 0.21, 1.4, 14]}}, "undoped_seebeck_coefficient_microvolt_per_K": {"300 K": -229, "600 K": -110, "900 K": -66}, "undoped_seebeck_coefficient_with_scattering_by_density_of_states_microvolt_per_K": {"300 K": -540, "600 K": -196, "900 K": -94}, "undoped_seebeck_coefficient_by_axis_microvolt_per_K": {"best conducting": {"300 K": 55, "600 K": 50, "900 K": 55}, "second": {"300 K": -584, "600 K": -312, "900 K": -216}, "third": {"300 K": -170, "600 K": -100, "900 K": -79}}, "undoped_conductivity_over_relaxation_time_1e18_per_ohm_m_s": {"300 K": 2.6e-05, "600 K": 0.022, "900 K": 0.27}, "undoped_conductivity_over_relaxation_time_by_axis_1e18_per_ohm_m_s": {"best conducting": {"300 K": 3.3e-05, "600 K": 0.029, "900 K": 0.35}, "second": {"300 K": 2.9e-05, "600 K": 0.024, "900 K": 0.27}, "third": {"300 K": 1.5e-05, "600 K": 0.014, "900 K": 0.19}}, "undoped_carriers_of_each_sign_per_cm3": {"300 K": 240000000000000.0, "600 K": 2.4e+17, "900 K": 3.4e+18}, "fermi_level_below_the_valence_band_top_eV": {"300 K": [-0.09, -0.03, 0.06, 0.28], "600 K": [-0.23, -0.11, 0.02, 0.27], "900 K": [-0.3, -0.22, -0.03, 0.24]}, "conductivity_mass_in_electron_masses": {"300 K": [0.67, 0.67, 0.72, 0.91], "600 K": [0.75, 0.75, 0.78, 0.95], "900 K": [0.82, 0.83, 0.85, 1.0]}, "seebeck_mass_in_electron_masses": {"300 K": [1.1, 1.1, 1.1, 1.4], "600 K": [1.1, 1.1, 1.1, 1.3], "900 K": [null, 1.2, 1.2, 1.3]}, "highest_power_factor_over_relaxation_time_1e10_W_per_m_K2_s": {"300 K": 6.9, "600 K": 18, "900 K": 32}, "doping_at_that_power_factor_per_cm3": {"300 K": 8e+19, "600 K": 3e+20, "900 K": 5e+20}, "seebeck_coefficient_at_that_power_factor_microvolt_per_K": {"300 K": 148, "600 K": 126, "900 K": 141}, "gap_of_these_bands_eV": 0.59}, "ground_state": {"method": "r²SCAN", "program": "dft", "energy_above_hull_meV_per_atom": 23, "magnetic_order": "none"}, "notes_on_the_results": {"notes": ["The undoped crystal's own electrons and holes change the coefficient by 10 μV/K or more up to 10¹⁸ per cm³ at 600 K and up to 10¹⁹ at 900 K, and the second set's often at heavier doping and lower temperature too. Those values hang on the gap, and on giving electrons and holes the same relaxation time. r²SCAN usually makes a gap too narrow. HSE06 gives these bands a gap of 0.96 eV.", "The bands have a gap of 0.59 eV, against a gap of 0.60 eV without spin–orbit coupling.", "Within 0.3 eV of their top, the valence bands have maxima at a point near k = (0.4, 0, −0.6) (2 valleys) and at a point near k = (0.4, 0, −0.38) (2 valleys, 0.27 eV lower). Here k is in the reciprocal axes of the conventional cell. Valleys with a barrier of under 15 meV between them count as one. Where two bands cross, the interpolation can make the crossing look like a valley.", "The sums count the calculated bands' states within 1.2 eV of the band edges, with BoltzTraP2's limit on the Fermi function's argument (fd._FD_XMAX) set to 60. For the second set, our script finds the mean squared velocity at each energy in bins of 0.005 meV, on up to eight randomly shifted k-meshes.", "BoltzTraP2 interpolated the bands from 848 k-points that symmetry leaves distinct, and misses further points near the edges by about 4 meV. The crystal's lattice planes lie up to 11.0 Å apart, so each k-point near a band edge was put on a line of 12 across the zone, at right angles to those planes. As a check, the sums were repeated with lines of half as many, and with a Fourier series that is smoother from one line to the next, each time with other random shifts. That changes the given tables of Seebeck coefficients and conductivities by 3% or less, with a coefficient's size taken as at least 86 μV/K and at most 500. A Seebeck mass is also null where the coefficient is under 10 μV/K in size.", "The remaining notes are on the crystal's structure and ground state.", "At its size, the gap in r²SCAN is typically 20 to 40% too narrow, by our tests, and can be under half the real one."]}, "run_times": {"this_property": ["r²SCAN+SOC single point with band energies, 3 runs (22 atoms, 48 k-points): from 22 s (bands at 38 k-points) to 3.4 min (bands at 154 k-points) on 16 vCPUs, summing to 6.6 min.", "r²SCAN+SOC single point with band energies, 3 runs (22 atoms, 48 k-points): from 2.3 min (bands at 177 k-points) to 4.5 min (bands at 176 k-points) on 16 vCPUs (Intel Xeon), summing to 9.5 min.", "BoltzTraP2, band interpolation and Boltzmann transport, 3 runs (22 atoms, 11 bands): from 11 s (675 irreducible k-points) to 14 s (848 irreducible k-points) on 4 vCPUs (AMD EPYC), summing to 37 s.", "BoltzTraP2, band interpolation and search for valleys (22 atoms, 11 bands, 324 irreducible k-points): 2 s on 4 vCPUs (AMD EPYC).", "Together these used 4.3 vCPU-hours."]}}